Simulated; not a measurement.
{"series": "Mg clusters on bare C54-TiSi₂(001)", "what_changes": "the number of atoms", "about": "These values are gathered from the members' own records, and the series may have further members that aren't given here. A pair of members is compared in the methods that have both. The methods disagree on it if two put it in opposite orders, each by more than any stated margin, and it's otherwise too close to tell if one is within that margin. Signs are counted likewise. A percentage is null where the mean size is within the margin. Agreement between methods doesn't show that they're right.", "quantities": [{"quantity": "binding of the last atom, against a lone adatom, in eV", "methods_and_checks": ["Slab DFT in our DFT code, on the lowest flat and heaped clusters that a search with learned potentials and DFT found. Each semilocal method relaxed those, and any hybrid's or VASP's values are single points. A positive binding is a gain. One that breaks or much stretches a bond of the slab counts as reacted, and is used only where no other was found, or where most clusters react. A cluster is heaped if an atom sits on top of others, or stands over 1.2 Å above one and clearly further from the slab, so an upright one counts. Any other is called flat, and can be tilted, puckered or even three-dimensional. Either may be a saddle. This method missed our own marks against measurements. In r²SCAN+rVV10, dimers' binding on metals had a median error of 47% (0.09 eV; always guessing the measured median gives 34%), too strong in 6 of 14, with the right sign in 10 of 11 changes over 0.1 eV. Lone atoms' binding, nearly all on metals, had a median error of 26% (0.53 eV; always guessing the measured median gives 15%), too strong in 21 of 26, with the right sign in 48 of 62 changes over 0.1 eV. Whether the flat cluster of six is the lower gave the observed wetting in 50 of 59 pairs, and wrongly said 'wets' in 9 and 'does not wet' in 0, while guessing that metals alone are wetted gets 50. No nitride, silica or passivated face was among these. The search can miss a form's lowest cluster, and the slab, its mesh or a sheet's cell can be too small. A search of twice the effort from another seed, on 25 random pairs whose surface mostly stays intact, ended over 0.1 eV lower for 8 of 129 structures and as much higher for 1 (by at most 1.2 eV, or 11% of that one's binding against free atoms). It found 6 forms that the first hadn't, and missed 3. With a denser mesh (and a metal one layer thicker) or a wider sheet, the binding per atom of 12 clusters of four against free atoms moved by at most 0.09 eV (2%). Heaped less flat moved by at most 0.11 eV (10% of its mean size), but for one case whose new search missed the lowest heap, by 2.0 eV."], "members": [{"member": "2 atoms", "note": "A reacted structure lies 1.0 eV lower in r²SCAN+rVV10. Its own record lists doubts.", "r²SCAN+rVV10": 0.43, "RPBE": 0.44, "PBEsol": 0.47}, {"member": "3 atoms", "note": "A reacted structure lies 0.4 eV lower in r²SCAN+rVV10. Its own record lists doubts.", "r²SCAN+rVV10": 0.76, "RPBE": 0.77, "PBEsol": 0.75}, {"member": "4 atoms", "note": "A reacted structure lies 0.3 eV lower in r²SCAN+rVV10. Its own record lists doubts.", "r²SCAN+rVV10": 0.58, "RPBE": 0.57, "PBEsol": 0.57}, {"member": "5 atoms", "note": "A reacted structure lies 0.5 eV lower in r²SCAN+rVV10. Its own record lists doubts.", "r²SCAN+rVV10": 0.59, "RPBE": 0.57, "PBEsol": 0.59}, {"member": "6 atoms", "note": "A reacted structure lies 0.5 eV lower in r²SCAN+rVV10. Its own record lists doubts.", "r²SCAN+rVV10": 0.6, "RPBE": 0.56, "PBEsol": 0.58}], "agreement": {"margin": 0.05, "all methods": {"on_each_member's_sign": {"agree": 5, "disagree": 0}, "on_each_pair's_order": {"agree": 7, "disagree": 0, "too_close_to_tell": 3}}, "RPBE against r²SCAN+rVV10": {"on_each_member's_sign": {"agree": 5, "disagree": 0}, "on_each_pair's_order": {"agree": 7, "disagree": 0, "too_close_to_tell": 3}, "mean_difference": -0.01, "mean_absolute_difference_as_percent_of_the_mean_size": 3.0, "mean_absolute_difference_in_changes_between_members_as_percent_of_their_mean_size": 19.1}, "PBEsol against r²SCAN+rVV10": {"on_each_member's_sign": {"agree": 5, "disagree": 0}, "on_each_pair's_order": {"agree": 7, "disagree": 0, "too_close_to_tell": 3}, "mean_difference": 0.0, "mean_absolute_difference_as_percent_of_the_mean_size": 2.7, "mean_absolute_difference_in_changes_between_members_as_percent_of_their_mean_size": 19.1}}}, {"quantity": "energy per atom over the bulk metal, in eV", "methods_and_checks": ["Slab DFT in our DFT code, on the lowest flat and heaped clusters that a search with learned potentials and DFT found. Each semilocal method relaxed those, and any hybrid's or VASP's values are single points. A positive binding is a gain. One that breaks or much stretches a bond of the slab counts as reacted, and is used only where no other was found, or where most clusters react. A cluster is heaped if an atom sits on top of others, or stands over 1.2 Å above one and clearly further from the slab, so an upright one counts. Any other is called flat, and can be tilted, puckered or even three-dimensional. Either may be a saddle. This method missed our own marks against measurements. In r²SCAN+rVV10, dimers' binding on metals had a median error of 47% (0.09 eV; always guessing the measured median gives 34%), too strong in 6 of 14, with the right sign in 10 of 11 changes over 0.1 eV. Lone atoms' binding, nearly all on metals, had a median error of 26% (0.53 eV; always guessing the measured median gives 15%), too strong in 21 of 26, with the right sign in 48 of 62 changes over 0.1 eV. Whether the flat cluster of six is the lower gave the observed wetting in 50 of 59 pairs, and wrongly said 'wets' in 9 and 'does not wet' in 0, while guessing that metals alone are wetted gets 50. No nitride, silica or passivated face was among these. The search can miss a form's lowest cluster, and the slab, its mesh or a sheet's cell can be too small. A search of twice the effort from another seed, on 25 random pairs whose surface mostly stays intact, ended over 0.1 eV lower for 8 of 129 structures and as much higher for 1 (by at most 1.2 eV, or 11% of that one's binding against free atoms). It found 6 forms that the first hadn't, and missed 3. With a denser mesh (and a metal one layer thicker) or a wider sheet, the binding per atom of 12 clusters of four against free atoms moved by at most 0.09 eV (2%). Heaped less flat moved by at most 0.11 eV (10% of its mean size), but for one case whose new search missed the lowest heap, by 2.0 eV."], "members": [{"member": "2 atoms", "note": "A reacted structure lies 1.0 eV lower in r²SCAN+rVV10. Its own record lists doubts.", "r²SCAN+rVV10": 0.36, "RPBE": 0.41, "PBEsol": 0.3}, {"member": "3 atoms", "note": "A reacted structure lies 0.4 eV lower in r²SCAN+rVV10. Its own record lists doubts.", "r²SCAN+rVV10": 0.18, "RPBE": 0.23, "PBEsol": 0.13}, {"member": "4 atoms", "note": "A reacted structure lies 0.3 eV lower in r²SCAN+rVV10. Its own record lists doubts.", "r²SCAN+rVV10": 0.13, "RPBE": 0.19, "PBEsol": 0.09}, {"member": "5 atoms", "note": "A reacted structure lies 0.5 eV lower in r²SCAN+rVV10. Its own record lists doubts.", "r²SCAN+rVV10": 0.1, "RPBE": 0.16, "PBEsol": 0.06}, {"member": "6 atoms", "note": "A reacted structure lies 0.5 eV lower in r²SCAN+rVV10. Its own record lists doubts.", "r²SCAN+rVV10": 0.08, "RPBE": 0.15, "PBEsol": 0.04}], "agreement": {"margin": 0.04, "all methods": {"on_each_member's_sign": {"agree": 4, "disagree": 0, "too_close_to_tell": 1}, "on_each_pair's_order": {"agree": 6, "disagree": 0, "too_close_to_tell": 4}}, "RPBE against r²SCAN+rVV10": {"on_each_member's_sign": {"agree": 5, "disagree": 0}, "on_each_pair's_order": {"agree": 6, "disagree": 0, "too_close_to_tell": 4}, "mean_difference": 0.058, "mean_absolute_difference_as_percent_of_the_mean_size": 34.1, "mean_absolute_difference_in_changes_between_members_as_percent_of_their_mean_size": 7.8}, "PBEsol against r²SCAN+rVV10": {"on_each_member's_sign": {"agree": 4, "disagree": 0, "too_close_to_tell": 1}, "on_each_pair's_order": {"agree": 7, "disagree": 0, "too_close_to_tell": 3}, "mean_difference": -0.046, "mean_absolute_difference_as_percent_of_the_mean_size": 27.1, "mean_absolute_difference_in_changes_between_members_as_percent_of_their_mean_size": 7.8}}}, {"quantity": "heaped less flat, for the whole cluster (positive if flat is lower), in eV", "methods_and_checks": ["Slab DFT in our DFT code, on the lowest flat and heaped clusters that a search with learned potentials and DFT found. Each semilocal method relaxed those, and any hybrid's or VASP's values are single points. A positive binding is a gain. One that breaks or much stretches a bond of the slab counts as reacted, and is used only where no other was found, or where most clusters react. A cluster is heaped if an atom sits on top of others, or stands over 1.2 Å above one and clearly further from the slab, so an upright one counts. Any other is called flat, and can be tilted, puckered or even three-dimensional. Either may be a saddle. This method missed our own marks against measurements. In r²SCAN+rVV10, dimers' binding on metals had a median error of 47% (0.09 eV; always guessing the measured median gives 34%), too strong in 6 of 14, with the right sign in 10 of 11 changes over 0.1 eV. Lone atoms' binding, nearly all on metals, had a median error of 26% (0.53 eV; always guessing the measured median gives 15%), too strong in 21 of 26, with the right sign in 48 of 62 changes over 0.1 eV. Whether the flat cluster of six is the lower gave the observed wetting in 50 of 59 pairs, and wrongly said 'wets' in 9 and 'does not wet' in 0, while guessing that metals alone are wetted gets 50. No nitride, silica or passivated face was among these. The search can miss a form's lowest cluster, and the slab, its mesh or a sheet's cell can be too small. A search of twice the effort from another seed, on 25 random pairs whose surface mostly stays intact, ended over 0.1 eV lower for 8 of 129 structures and as much higher for 1 (by at most 1.2 eV, or 11% of that one's binding against free atoms). It found 6 forms that the first hadn't, and missed 3. With a denser mesh (and a metal one layer thicker) or a wider sheet, the binding per atom of 12 clusters of four against free atoms moved by at most 0.09 eV (2%). Heaped less flat moved by at most 0.11 eV (10% of its mean size), but for one case whose new search missed the lowest heap, by 2.0 eV."], "members": [{"member": "3 atoms", "note": "A reacted structure lies 0.4 eV lower in r²SCAN+rVV10. Its own record lists doubts.", "r²SCAN+rVV10": 1.47, "RPBE": 1.15, "PBEsol": 1.47}, {"member": "4 atoms", "note": "A reacted structure lies 0.3 eV lower in r²SCAN+rVV10. Its own record lists doubts.", "r²SCAN+rVV10": 1.07, "RPBE": 0.73, "PBEsol": 1.01}, {"member": "5 atoms", "note": "A reacted structure lies 0.5 eV lower in r²SCAN+rVV10. Its own record lists doubts.", "r²SCAN+rVV10": 0.37, "RPBE": 0.24, "PBEsol": 0.42}, {"member": "6 atoms", "note": "A reacted structure lies 0.5 eV lower in r²SCAN+rVV10. Its own record lists doubts.", "r²SCAN+rVV10": 0.73, "RPBE": 0.63, "PBEsol": 0.76}], "agreement": {"margin": 0.05, "all methods": {"on_each_member's_sign": {"agree": 4, "disagree": 0}, "on_each_pair's_order": {"agree": 6, "disagree": 0}}, "RPBE against r²SCAN+rVV10": {"on_each_member's_sign": {"agree": 4, "disagree": 0}, "on_each_pair's_order": {"agree": 6, "disagree": 0}, "mean_difference": -0.223, "mean_absolute_difference_as_percent_of_the_mean_size": 24.5, "mean_absolute_difference_in_changes_between_members_as_percent_of_their_mean_size": 25.0}, "PBEsol against r²SCAN+rVV10": {"on_each_member's_sign": {"agree": 4, "disagree": 0}, "on_each_pair's_order": {"agree": 6, "disagree": 0}, "mean_difference": 0.005, "mean_absolute_difference_as_percent_of_the_mean_size": 3.8, "mean_absolute_difference_in_changes_between_members_as_percent_of_their_mean_size": 9.9}}}]}